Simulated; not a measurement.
{"series": "Paramagnetic pairs with N on a site of B in bulk hexagonal BN, at the charge -2", "what_changes": "its partner (a small v is a vacancy)", "about": "These values are gathered from the members' own records, and the series may have further members that aren't given here. A pair of members is compared in the methods that have both. The methods disagree on it if two put it in opposite orders, each by more than any stated margin, and it's otherwise too close to tell if one is within that margin. Signs are counted likewise. A percentage is null where the mean size is within the margin. Agreement between methods doesn't show that they're right.", "quantities": [{"quantity": "the principal hyperfine coupling of ¹¹B, for the shell and along the axis where it's largest in HSE06, in MHz", "methods_and_checks": ["These are calculated by DFT in VASP, in HSE06, a dielectric-dependent PBE0, r²SCAN and PBEsol, all at HSE06's static structure, with no spin–orbit coupling. Even in the hybrids, a small isotropic part can be off by tens of per cent or more for that reason, as each record's tests on radicals show. Each cell has one k-point. For the same spin density a coupling goes as 1/S. Against measured couplings, HSE06's median error in size was 7% for nuclei other than transition-metal guests' own, which passed our check, and 39% for those, which missed it: d³ and d⁵ ions were too small, and the d⁷ and d⁸ ions of Co, Ni and Cu too large."], "members": [{"member": "H_i, S = 1/2", "HSE06": 40.6, "DD-PBE0": 40.7, "r²SCAN": 40.1, "PBEsol": 39.4}, {"member": "v_B, S = 1/2", "HSE06": -10.4, "DD-PBE0": -10.2, "r²SCAN": -5.07, "PBEsol": -9.02}], "agreement": {"margin": 1.0, "all methods": {"on_each_member's_sign": {"agree": 2, "disagree": 0}, "on_each_pair's_order": {"agree": 1, "disagree": 0}}, "DD-PBE0 against HSE06": {"on_each_member's_sign": {"agree": 2, "disagree": 0}, "on_each_pair's_order": {"agree": 1, "disagree": 0}, "mean_difference": 0.15, "mean_absolute_difference_as_percent_of_the_mean_size": 0.6, "mean_absolute_difference_in_changes_between_members_as_percent_of_their_mean_size": 0.2}, "r²SCAN against HSE06": {"on_each_member's_sign": {"agree": 2, "disagree": 0}, "on_each_pair's_order": {"agree": 1, "disagree": 0}, "mean_difference": 2.42, "mean_absolute_difference_as_percent_of_the_mean_size": 11.4, "mean_absolute_difference_in_changes_between_members_as_percent_of_their_mean_size": 11.4}, "PBEsol against HSE06": {"on_each_member's_sign": {"agree": 2, "disagree": 0}, "on_each_pair's_order": {"agree": 1, "disagree": 0}, "mean_difference": 0.09, "mean_absolute_difference_as_percent_of_the_mean_size": 5.1, "mean_absolute_difference_in_changes_between_members_as_percent_of_their_mean_size": 5.1}}}, {"quantity": "the principal hyperfine coupling of ¹⁴N, for the shell and along the axis where it's largest in HSE06, in MHz", "methods_and_checks": ["These are calculated by DFT in VASP, in HSE06, a dielectric-dependent PBE0, r²SCAN and PBEsol, all at HSE06's static structure, with no spin–orbit coupling. Even in the hybrids, a small isotropic part can be off by tens of per cent or more for that reason, as each record's tests on radicals show. Each cell has one k-point. For the same spin density a coupling goes as 1/S. Against measured couplings, HSE06's median error in size was 7% for nuclei other than transition-metal guests' own, which passed our check, and 39% for those, which missed it: d³ and d⁵ ions were too small, and the d⁷ and d⁸ ions of Co, Ni and Cu too large."], "members": [{"member": "H_i, S = 1/2", "HSE06": 85.5, "DD-PBE0": 85.6, "r²SCAN": 93.5, "PBEsol": 78.4}, {"member": "v_B, S = 1/2", "HSE06": 85.7, "DD-PBE0": 86.5, "r²SCAN": 92.8, "PBEsol": 62.2}], "agreement": {"margin": 1.0, "all methods": {"on_each_member's_sign": {"agree": 2, "disagree": 0}, "on_each_pair's_order": {"agree": 0, "disagree": 0, "too_close_to_tell": 1}}, "DD-PBE0 against HSE06": {"on_each_member's_sign": {"agree": 2, "disagree": 0}, "on_each_pair's_order": {"agree": 0, "disagree": 0, "too_close_to_tell": 1}, "mean_difference": 0.45, "mean_absolute_difference_as_percent_of_the_mean_size": 0.5, "mean_absolute_difference_in_changes_between_members_as_percent_of_their_mean_size": null}, "r²SCAN against HSE06": {"on_each_member's_sign": {"agree": 2, "disagree": 0}, "on_each_pair's_order": {"agree": 0, "disagree": 0, "too_close_to_tell": 1}, "mean_difference": 7.55, "mean_absolute_difference_as_percent_of_the_mean_size": 8.8, "mean_absolute_difference_in_changes_between_members_as_percent_of_their_mean_size": null}, "PBEsol against HSE06": {"on_each_member's_sign": {"agree": 2, "disagree": 0}, "on_each_pair's_order": {"agree": 0, "disagree": 0, "too_close_to_tell": 1}, "mean_difference": -15.3, "mean_absolute_difference_as_percent_of_the_mean_size": 17.9, "mean_absolute_difference_in_changes_between_members_as_percent_of_their_mean_size": null}}}]}